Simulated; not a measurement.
{"series": "Local modes of C_O–Zn_Ga in β-Ga₂O₃, by charge", "what_changes": "the charge", "about": "These values are gathered from the members' own records, and the series may have further members that aren't given here. A pair of members is compared in the methods that have both. The methods disagree on it if two put it in opposite orders, each by more than any stated margin, and it's otherwise too close to tell if one is within that margin. Signs are counted likewise. A percentage is null where the mean size is within the margin. Agreement between methods doesn't show that they're right.", "quantities": [{"quantity": "the harmonic wavenumber of the highest local vibrational mode of the defect's light atoms and their neighbours, in cm⁻¹", "methods_and_checks": ["Plane-wave PAW DFT in VASP, by finite displacements, in cells of 64 to 224 sites. Each method relaxes the defect itself, on one fixed lattice. A mode counts as local only outside the host's phonon bands, so a defect with none may still vibrate faster than one whose mode lies in a gap between them. Another method's value is for the mode that is highest in r²SCAN, though it may not be that method's own highest. It's r²SCAN's value times their ratio, which may be from a smaller cell or fewer k-points. A small v is a vacancy. For modes of heavier atoms, r²SCAN passed a check against 45 measured lines in semiconductors, with none in an oxide. It found no mode for one. Its harmonic values of the rest were 2.0% off on average and 9% at worst, and its changes between defects in one host were 8% off, with the right sign in 269 of the 270 that were over 3%. HSE06 was about 2% off, and PBEsol and RPBE 3 to 4% too low."], "members": [{"member": "0", "note": "In r²SCAN it lies 3% above the host's phonon bands, but so near them that the longest longitudinal optical waves, which the cell lacks, may reach it. The light atom with the largest share is C (62%), which is nearest to O at 1.48 Å and Ga at 1.99 Å.", "r²SCAN": 833.0, "HSE06": 927.0, "PBEsol": 862.0, "RPBE": 832.0}, {"member": "+3", "note": "In r²SCAN it lies 85% above the host's phonon bands. The light atom with the largest share is C (73%), which is nearest to O at 1.27 Å and O at 1.29 Å.", "r²SCAN": 1497.0, "HSE06": 1542.0, "PBEsol": 1476.0, "RPBE": 1464.0}], "agreement": {"margin": 10.0, "all methods": {"on_each_member's_sign": {"agree": 2, "disagree": 0}, "on_each_pair's_order": {"agree": 1, "disagree": 0}}, "HSE06 against r²SCAN": {"on_each_member's_sign": {"agree": 2, "disagree": 0}, "on_each_pair's_order": {"agree": 1, "disagree": 0}, "mean_difference": 69.5, "mean_absolute_difference_as_percent_of_the_mean_size": 6.0, "mean_absolute_difference_in_changes_between_members_as_percent_of_their_mean_size": 7.4}, "PBEsol against r²SCAN": {"on_each_member's_sign": {"agree": 2, "disagree": 0}, "on_each_pair's_order": {"agree": 1, "disagree": 0}, "mean_difference": 4.0, "mean_absolute_difference_as_percent_of_the_mean_size": 2.1, "mean_absolute_difference_in_changes_between_members_as_percent_of_their_mean_size": 7.5}, "RPBE against r²SCAN": {"on_each_member's_sign": {"agree": 2, "disagree": 0}, "on_each_pair's_order": {"agree": 1, "disagree": 0}, "mean_difference": -17.0, "mean_absolute_difference_as_percent_of_the_mean_size": 1.5, "mean_absolute_difference_in_changes_between_members_as_percent_of_their_mean_size": 4.8}}}]}